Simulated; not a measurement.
{"property": "nucleation of a metal on a surface: a small cluster, flat against heaped", "metal": "Pt", "atoms": 3, "substrate": "graphene", "series": ["Pt clusters on graphene, by the number of atoms", "Clusters of 3 atoms on graphene, by the metal", "Clusters of 3 Pt atoms, by the substrate"], "slab": "It's one free-standing layer. Its cell has 50 atoms.", "method": "Plane-wave PAW DFT, with a dipole correction, a 4×4 k-mesh and 0.05 eV of Gaussian smearing, from which the energies are extrapolated to none. r²SCAN+rVV10 (cutoff 570 eV) chose the structures. PBEsol (420 eV) and rev-vdW-DF2 (420 eV) relaxed those again wherever they give a value, with no wider search. Each of these has its own lattice constant. In the DFT code each final energy had a search for lower electronic states with collinear spins, which doesn't try every magnetic order. There is no spin–orbit, zero-point or thermal term, and no vibrations were calculated. The free atom is in each method's lowest state, which needn't be the real atom's.", "search": "The learned potentials PET-MAD-S v1.6.0 and PET-OMat-S v1.0.0 (with D3) and a third one relaxed 410 random, grown and altered starts, and any that split or came within 4.3 Å of its periodic image was dropped. r²SCAN+rVV10 at 450 eV on a 2×2 k-mesh shifted off Γ began to relax 17 of their low structures, and went on with 8, of which 4 had the full settings. A potential also chose some of the relaxations' steps, but every structure here ends on DFT's own forces (at most 0.06 eV/Å, or 0.08 in the other relaxed methods).", "definitions": "A cluster is heaped if an atom sits on top of others, or stands over 1.2 Å above one and clearly further from the slab, so an upright one counts. Any other is called flat, and can be tilted, puckered or even three-dimensional. Either may be a saddle. One under which a bond of the slab has parted counts apart, as reacted. Reactions, alloying and defects weren't searched for. But for their difference, the energies are of the lower of flat and heaped, and a positive binding is a gain.", "known_errors": "This method missed our own marks against measurements. In r²SCAN+rVV10, dimers' binding on metals had a median error of 47% (0.09 eV; always guessing the measured median gives 34%), too strong in 6 of 14, with the right sign in 10 of 11 changes over 0.1 eV. Lone atoms' binding, nearly all on metals, had a median error of 26% (0.53 eV; always guessing the measured median gives 15%), too strong in 21 of 26, with the right sign in 48 of 62 changes over 0.1 eV. Whether the flat cluster of six is the lower gave the observed wetting in 50 of 59 pairs, and wrongly said 'wets' in 9 and 'does not wet' in 0, while guessing that metals alone are wetted gets 50. No nitride, silica or passivated face was among these. A search of twice the effort from another seed, on 25 random pairs of this sort, ended over 0.1 eV lower for 8 of 129 structures and as much higher for 1 (by at most 1.2 eV, or 11% of that one's binding against free atoms). It found 6 forms that the first hadn't, and missed 3. With a denser mesh (and a metal one layer thicker) or a wider sheet, the binding per atom of 12 clusters of four against free atoms moved by at most 0.09 eV (2%). Heaped less flat moved by at most 0.11 eV (10% of its mean size), but for one case whose new search missed the lowest heap, by 2.0 eV.", "doubts": ["Some of these results are doubtful; see the notes after them."], "energies_eV": {"heaped less flat, for the whole cluster (positive if flat is lower)": {"r²SCAN+rVV10": -1.26, "PBEsol": -1.14, "rev-vdW-DF2": -1.09}, "binding per atom, against lone adatoms": {"r²SCAN+rVV10": 1.36, "PBEsol": 1.35, "rev-vdW-DF2": 1.26}, "binding of the last atom, against a lone adatom": {"r²SCAN+rVV10": 2.56, "PBEsol": 2.74, "rev-vdW-DF2": 2.47}, "energy per atom over the bulk metal": {"r²SCAN+rVV10": 3.01, "PBEsol": 2.95, "rev-vdW-DF2": 2.77}, "binding per atom, against free atoms": {"r²SCAN+rVV10": 3.1, "PBEsol": 3.46, "rev-vdW-DF2": 3.13}}, "agreement_on_the_sign": {"heaped less flat, for the whole cluster (positive if flat is lower)": "all 3 methods agree", "binding per atom, against lone adatoms": "all 3 methods agree"}, "structures_in_r²SCAN+rVV10": {"surface_cell_ang": [[12.27, 0.0], [6.14, 10.63]], "flat": {"shape": "a line", "raised_atoms": 0, "distances_between_neighbours_ang": [2.45, 2.49], "each_atom's_nearest_in_the_slab_ang": ["C 2.08", "C 2.09", "C 2.10, C 2.12"], "heights_over_the_clean_slab's_highest_atom_but_H_ang": [2.37, 2.42, 2.31], "largest_move_of_a_slab_atom_but_H_ang": 0.41, "bader_charge_e": -0.05, "atoms'_Hirshfeld_moments_muB": [0.0, 0.1, 0.0], "moment_of_the_cell_muB": 0.0, "work_function_eV": 4.85, "binding_within_the_cluster_lifted_off_and_frozen_eV": 6.17, "binding_of_that_frozen_cluster_to_the_slab_eV": 1.88, "distance_to_its_periodic_image_ang": 7.9, "atoms_from_its_middle_ang": ["Pt 0.37 2.44 0.01", "Pt -0.04 0.02 0.05", "Pt -0.33 -2.45 -0.06"], "nearest_slab_atoms_ang": ["C 0.29 2.35 -2.07", "C 0.31 -0.45 -1.96", "C 0.32 -1.93 -1.99", "C -0.95 -2.63 -2.08", "C -0.95 0.24 -2.25", "C 0.30 3.79 -2.26", "C 1.55 1.63 -2.28", "C -0.94 -4.06 -2.26", "C -0.96 1.64 -2.33", "C 1.55 0.24 -2.25", "C 1.55 -2.62 -2.25", "C -2.19 -1.90 -2.28", "C -2.17 -0.49 -2.35", "C 0.30 -4.75 -2.34", "C 1.52 4.48 -2.32", "C 1.53 -4.03 -2.35", "C -0.93 4.48 -2.36", "C 2.76 2.35 -2.39"]}, "heaped": {"shape": "planar", "raised_atoms": 1, "distances_between_neighbours_ang": [2.41, 2.47, 2.47], "each_atom's_nearest_in_the_slab_ang": ["C 2.26, C 2.26", "C 4.53", "C 2.26, C 2.26"], "heights_over_the_clean_slab's_highest_atom_but_H_ang": [2.31, 4.47, 2.31], "largest_move_of_a_slab_atom_but_H_ang": 0.18, "bader_charge_e": 0.09, "atoms'_Hirshfeld_moments_muB": [0.0, 0.0, 0.0], "moment_of_the_cell_muB": 0.0, "work_function_eV": 4.69, "binding_within_the_cluster_lifted_off_and_frozen_eV": 7.43, "binding_of_that_frozen_cluster_to_the_slab_eV": 1.87, "distance_to_its_periodic_image_ang": 9.9, "atoms_from_its_middle_ang": ["Pt -0.61 -1.04 -0.72", "Pt 0.00 0.00 1.44", "Pt 0.60 1.04 -0.72"], "nearest_slab_atoms_ang": ["C 1.24 0.71 -2.86", "C -1.25 -0.71 -2.86", "C 0.01 -1.43 -2.86", "C -0.01 1.43 -2.86", "C 1.24 -0.72 -2.95", "C -1.25 0.72 -2.95", "C 2.47 1.43 -2.98", "C -2.47 -1.43 -2.98", "C 0.00 -2.85 -2.98", "C 0.00 2.86 -2.98"]}}, "lone_adatom": {"binding_against_the_free_atom_eV": {"r²SCAN+rVV10": 1.74, "PBEsol": 2.11, "rev-vdW-DF2": 1.87}, "in_r²SCAN+rVV10": {"each_atom's_nearest_in_the_slab_ang": ["C 2.07, C 2.08"], "heights_over_the_clean_slab's_highest_atom_but_H_ang": [2.22], "largest_move_of_a_slab_atom_but_H_ang": 0.27, "bader_charge_e": 0.02, "atoms'_Hirshfeld_moments_muB": [0.0], "moment_of_the_cell_muB": 0.0, "work_function_eV": 4.14}}, "free_atom's_unpaired_electrons": {"r²SCAN+rVV10": 2.0, "PBEsol": 2.0, "rev-vdW-DF2": 2.0}, "bulk_metal_cohesive_energy_eV": {"r²SCAN+rVV10": 6.11, "PBEsol": 6.41, "rev-vdW-DF2": 5.9}, "clean_slab_in_r²SCAN+rVV10": {"work_function_eV": 4.27}, "other_runs": "Those of the lone adatom, the clean slab and the other references are in this pair's record of two atoms, and each smaller cluster's in its own.", "notes_on_the_results": {"doubts": ["The program questioned the state or energy of the free atom in PBEsol (fractionally_occupied_shell) and the free atom in rev-vdW-DF2 (fractionally_occupied_shell)."]}, "run_times": ["relaxations with a learned potential, and not DFT, 4 runs (53 atoms): 1 to 14 s each on one shared H100.", "search for a cluster's structures on the learned potential PET-MAD-S v1.6.0 (53 atoms): 267 s on 8 vCPUs (AMD EPYC).", "search for a cluster's structures on the learned potential PET-OMat-S v1.0.0 (53 atoms): 273 s on 8 vCPUs (AMD EPYC).", "r²SCAN+rVV10 points of a first look at a cluster, in the DFT code, 10 runs (53 atoms): 47 to 370 s each on 8 vCPUs (AMD EPYC, Intel Xeon).", "r²SCAN+rVV10 points of a first look at a cluster (first steps chosen on PET-MAD-S v1.6.0, corrected to them), in the DFT code, 2 runs (53 atoms): 143 to 188 s each on 8 vCPUs (AMD EPYC, Intel Xeon).", "r²SCAN+rVV10 points of a first look at a cluster (first steps chosen on PET-OMat-S v1.0.0, corrected to them), in the DFT code, 5 runs (53 atoms): 64 to 108 s each on 8 vCPUs (AMD EPYC, Intel Xeon).", "r²SCAN+rVV10 points that relax a cluster (first steps chosen on PET-MAD-S v1.6.0, corrected to them), in the DFT code (53 atoms): 24 s on 8 vCPUs (AMD EPYC).", "r²SCAN+rVV10 points that relax a cluster, in the DFT code, 7 runs (53 atoms): 12 to 281 s each on 8 vCPUs (AMD EPYC, Intel Xeon).", "r²SCAN+rVV10 points that relax a cluster, with the search for lower states (first steps chosen on PET-MAD-S v1.6.0, corrected to them), in the DFT code (53 atoms): 475 s on 16 vCPUs (Intel Xeon).", "r²SCAN+rVV10 points that relax a cluster, with the search for lower states, in the DFT code, 4 runs (53 atoms): 379 to 1,340 s each on 16 vCPUs (AMD EPYC, Intel Xeon).", "PBEsol points that relax a cluster, with the search for lower states (first steps chosen on PET-MAD-S v1.6.0, corrected to them), in the DFT code (53 atoms): 184 s on 16 vCPUs (Intel Xeon).", "rev-vdW-DF2 points that relax a cluster, with the search for lower states (first steps chosen on PET-MAD-S v1.6.0, corrected to them), in the DFT code (53 atoms): 171 s on 16 vCPUs (Intel Xeon).", "r²SCAN+rVV10 single points of a cluster lifted off its slab, with the search for lower states, in the DFT code, 2 runs (3 atoms): 158 to 221 s each on 8 vCPUs (AMD EPYC).", "PBEsol points that relax a cluster, with the search for lower states, in the DFT code (53 atoms): 318 s on 16 vCPUs (Intel Xeon).", "rev-vdW-DF2 points that relax a cluster, with the search for lower states, in the DFT code (53 atoms): 143 s on 16 vCPUs (AMD EPYC)."]}